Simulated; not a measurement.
{"material": "I-4 Cu₂ZnSnS₄(100) on C2/c Y₂MoO₆(100)", "family": "junctions of semiconductors and insulators", "design": {"substrate": "Y2MoO6", "film": "Cu2ZnSnS4", "fit": 1}, "method": "One abrupt interface between two stoichiometric slabs in vacuum, at 0 K, with the film strained to the substrate. Indices are on the axes of each space group's standard setting. Each crystal was relaxed beforehand in r²SCAN+rVV10 in VASP. The learned potential PET-MAD ranked its faces and endings, and with D3 chose the arrangement, and but for magnetic metals and some other magnets set the film's thinning and inner displacements and each slab's far face, which DFT holds as they are. r²SCAN+rVV10 in our DFT code (PAW, 480 eV, dipole correction) relaxed up to 6 Å on each side of the interface, and the same atoms of each slab alone, for up to three pairs of endings. The values are those of the pair with the highest work of separation less the cost of its two cuts, which is the potential's less what the bare slabs gain in DFT. Band edges are those of the unstrained bulk crystals in HSE06, plus any spin–orbit shift from r²SCAN in VASP, lined up by the atoms' potentials in each slab's middle, and followed to the interface along any field there.", "check_against_measurements": {"summary": "The valence offsets were compared with published measurements on 103 pairs, whatever face was measured, and the conduction offsets on 40, many of them derived from measured gaps. They were 0.91 and 0.93 eV off (root mean square). Half of the valence offsets were within 0.38 eV, but 19 missed by over 1 eV, and the worst by 3.9 eV. Sorted afterwards, those with a face that is said to be made neutral by a partly filled plane, or with a warning of a field, did no better than predicting no change, and those with a gap of over 6 eV were about 1.2 eV off. The work and the dipole are unchecked. About a fifth of the library was added after this comparison: most of its magnets, ordered alloys and semimetals, every crystal of over 24 atoms, and those with Pr, Nd or a noble gas.", "properties": {"valence offset": {"bar": "missed, with a mean error in a change of 0.92 eV, against a bar of 0.35 and 1.76 for predicting no change", "least_change_taken_as_resolved": "0.95 eV"}, "conduction offset": {"bar": "missed, with a mean error in a change of 0.70 eV, against a bar of 0.35 and 1.42 for predicting no change", "least_change_taken_as_resolved": "0.95 eV"}}}, "warnings": ["Only those faces of Y₂MoO₆ that have small cells were tried, so it may have one of lower energy.", "Nothing tests how far the two crystals would react in time, or whether this interface could be grown. Other faces, endings or oxygen contents can give very different values."], "caution": "Some of these results are doubtful; see the notes after them.", "substrate": {"formula": "Y2MoO6", "space_group": "C2/c", "lattice_lengths_A": [16.307, 10.98, 5.335], "face": "(100)", "cells_in_the_ending": 1, "outer_planes_before_relaxing": "O₄, Y₂Mo₂ at 1.1 Å, O₄ at 2.1 Å, O₄ at 2.5 Å", "on_the_relaxed_bare_face": "each element's outermost atom lies at a depth of 0.0 Å for O, 1.1 Å for Mo and 1.3 Å for Y", "hse06_gap_eV": 3.33, "r2scan_rvv10_gap_without_spin_orbit_coupling_eV": 2.3, "spin_orbit_coupling_included": true, "bare_ionisation_energy_eV": 6.96, "bare_electron_affinity_eV": 3.63}, "film": {"formula": "Cu2ZnSnS4", "space_group": "I-4", "lattice_lengths_A": [5.396, 5.396, 10.769], "face": "(100)", "cells_in_the_ending": 1, "outer_planes_before_relaxing": "S₂, Cu₂ZnSn at 1.4 Å, S₄ at 2.8 Å (the cut goes through a plane of S₄, and leaves it partly filled, with S₂)", "on_the_relaxed_bare_face": "each element's outermost atom lies at a depth of 0.0 Å for S, 1.0 Å for Sn, 1.4 Å for Zn and 1.6 Å for Cu", "note": "The lattice lengths are the unstrained crystal's, and the bare levels the strained film's.", "hse06_gap_eV": 1.33, "r2scan_rvv10_gap_without_spin_orbit_coupling_eV": 0.49, "spin_orbit_coupling_included": true, "bare_ionisation_energy_eV": 5.67, "bare_electron_affinity_eV": 4.35}, "fit": "1 cell of Cu₂ZnSnS₄(100) on 1 of Y₂MoO₆(100), with [010] along [001], in 58.6 Å² and 180 atoms; the film is strained by +2.0% and −1.1% in the plane and −0.5% along its normal", "values": {"valence_offset_eV": 1.66, "conduction_offset_eV": -0.34, "work_of_separation_J_per_m2": 1.17, "shortest_distance_across_A": 1.93, "interface_dipole_eV": 0.38, "alignment": "straddling (type I), with the lower conduction edge in Cu₂ZnSnS₄ and the higher valence edge in Cu₂ZnSnS₄"}, "standard_errors": {"work_of_separation_J_per_m2": 0.03, "valence_offset_eV": 0.08, "conduction_offset_eV": 0.08, "interface_dipole_eV": 0.34, "shortest_distance_across_A": 0.01}, "definitions": {"valence_offset_eV": "The film's valence edge less the substrate's.", "conduction_offset_eV": "The film's conduction edge less the substrate's.", "work_of_separation_J_per_m2": "The energy to part the interface into two relaxed slabs, with the film still strained.", "shortest_distance_across_A": "The shortest distance between an atom of the substrate and one of the film.", "interface_dipole_eV": "How far joining raises the film's levels against the substrate's, from where a common vacuum level puts them.", "standard_errors": "Rough allowances for tied endings, a field in a slab, charge in r²SCAN's bands or a semimetal's gap on the k-mesh. They aren't statistical, and leave out the method's own error."}, "search": ["the learned potential PET-MAD, with D3's dispersion, relaxed 32 placings of 2 pairs of endings, and has a work of separation of 1.24 J/m² for this one", "Y₂MoO₆ ends, before relaxing and in one cell of its face, in O₄, Y₂Mo₂ at 1.1 Å, O₄ at 2.1 Å, O₄ at 2.5 Å", "Cu₂ZnSnS₄ ends, before relaxing and in one cell of its face, in S₂, Cu₂ZnSn at 1.4 Å, S₄ at 2.8 Å (the cut goes through a plane of S₄, and leaves it partly filled, with S₂)"], "other_endings": ["in the same DFT with Cu₂ZnSnS₄ ending in another arrangement of the same planes, which ranks 0.02 J/m² behind: valence offset +1.50 eV, conduction offset −0.51 eV, dipole +1.06 eV and work of separation 1.11 J/m², with a bare ionisation energy of 6.52 eV for Cu₂ZnSnS₄ and Cu–O nearest across (its joined cell's furthest atom, of O, moved 0.45 Å)", "another pair of endings ties with the first, in this ranking or in the potential's alone, so its values could have come first"], "bonding": "shortest distance across 1.93 Å (Cu–O, the film's atom first); contacts within 1.17 times their covalent radii and 0.7 Å of both atoms' shortest: Cu–O 3.4 per nm² at 1.93–2.13 Å, Sn–O 3.4 per nm² at 2.11–2.26 Å, S–Y 5.1 per nm² at 2.75–2.82 Å, S–Mo 1.7 per nm² at 2.87 Å", "structure": {"cell_A": [[5.335, 0.0, 0.0], [0.0, 10.98, 0.0], [0.0, 0.0, 60.48]], "symbols": "O O O O Y Y Mo Mo O O O O O O O O Y Y Y Y O O O O O O O O Mo Mo Y Y O O O O O O O O Y Y Mo Mo O O O O O O O O Y Y Y Y O O O O O O O O Mo Mo Y Y O O O O O O O O Y Y Mo Mo O O O O O O O O Y Y Y Y O O O O O O O O Mo Mo Y Y O O O O S S Cu Cu Zn Sn S S S S Cu Cu Zn Sn S S S S Cu Cu Zn Sn S S S S Cu Cu Zn Sn S S S S Cu Cu Zn Sn S S S S Cu Cu Zn Sn S S S S Cu Cu Zn Sn S S S S Cu Cu Zn Sn S S S S Cu Cu Zn Sn S S", "substrate_atoms": 108, "positions_from_the_learned_potential_A": [[0.94, 5.98, 6.56], [3.6, 5.01, 6.56], [2.69, 8.1, 6.66], [0.02, 2.88, 6.66], [4.08, 9.48, 7.85], [1.41, 1.5, 7.85], [1.72, 6.98, 7.67], [4.39, 4.0, 7.67], [0.35, 7.93, 8.46], [3.02, 3.05, 8.46], [0.26, 10.81, 8.67], [2.93, 0.17, 8.67], [2.49, 5.89, 8.94], [5.16, 5.09, 8.94], [3.06, 8.44, 9.29], [0.4, 2.54, 9.29], [4.23, 1.21, 10.25], [1.56, 9.77, 10.24], [4.27, 6.88, 10.2], [1.6, 4.1, 10.2], [2.84, 2.59, 11.35], [0.17, 8.39, 11.35], [3.38, 5.15, 11.47], [0.71, 5.83, 11.47], [0.27, 0.19, 11.63], [2.94, 10.79, 11.63], [0.08, 3.07, 11.87], [2.74, 7.91, 11.87], [4.01, 3.94, 12.62], [1.34, 7.04, 12.62], [1.73, 1.27, 12.85], [4.4, 9.71, 12.85], [2.78, 3.24, 13.78], [0.12, 7.74, 13.78], [4.83, 4.93, 13.88], [2.16, 6.05, 13.88], [3.52, 0.56, 14.33], [0.85, 10.42, 14.33], [0.23, 2.25, 14.43], [2.89, 8.73, 14.43], [1.28, 4.22, 15.37], [3.95, 6.76, 15.37], [4.33, 1.55, 15.59], [1.67, 9.43, 15.59], [2.94, 2.42, 16.34], [0.27, 8.56, 16.34], [2.73, 5.29, 16.56], [0.07, 5.69, 16.56], [4.98, 0.34, 16.74], [2.31, 10.64, 16.74], [0.18, 2.9, 16.85], [2.85, 8.08, 16.85], [1.45, 6.67, 17.98], [4.12, 4.31, 17.98], [1.45, 1.48, 17.98], [4.12, 9.5, 17.98], [0.05, 8.08, 19.11], [2.72, 2.9, 19.11], [0.59, 10.64, 19.22], [3.26, 0.34, 19.22], [2.83, 5.69, 19.4], [0.16, 5.29, 19.4], [2.63, 8.56, 19.62], [5.3, 2.42, 19.62], [1.23, 9.43, 20.37], [3.9, 1.55, 20.37], [4.28, 6.76, 20.59], [1.61, 4.22, 20.59], [0.0, 8.73, 21.53], [2.67, 2.25, 21.53], [2.04, 10.42, 21.63], [4.71, 0.56, 21.63], [0.74, 6.05, 22.08], [3.4, 4.93, 22.08], [2.78, 7.74, 22.17], [0.11, 3.24, 22.17], [3.83, 9.71, 23.11], [1.17, 1.27, 23.11], [1.55, 7.04, 23.33], [4.22, 3.94, 23.33], [0.18, 7.91, 24.12], [2.84, 3.06, 24.11], [5.28, 10.79, 24.28], [2.61, 0.19, 24.31], [2.17, 5.83, 24.52], [4.84, 5.14, 24.51], [2.77, 8.37, 24.6], [0.1, 2.61, 24.62], [3.98, 1.22, 25.68], [1.32, 9.78, 25.66], [3.94, 6.9, 25.76], [1.32, 4.04, 25.78], [2.57, 2.61, 26.86], [5.25, 8.37, 26.87], [3.15, 5.1, 27.12], [0.47, 5.84, 27.06], [0.04, 0.13, 27.03], [2.67, 10.85, 27.1], [5.18, 2.97, 27.47], [2.43, 7.9, 27.31], [3.77, 3.85, 28.26], [0.99, 7.16, 28.15], [1.42, 1.32, 28.2], [4.09, 9.71, 28.16], [2.62, 3.01, 29.41], [4.73, 7.58, 29.24], [4.68, 4.73, 29.49], [1.93, 6.28, 29.41], [3.97, 9.49, 53.82], [2.41, 10.93, 53.92], [0.58, 4.82, 51.67], [2.79, 1.37, 52.29], [0.59, 10.19, 52.51], [2.68, 7.35, 52.88], [2.03, 3.28, 51.32], [4.56, 0.59, 51.17], [4.45, 6.3, 51.23], [1.8, 8.84, 51.08], [3.21, 10.2, 49.91], [0.51, 7.47, 49.81], [3.28, 4.8, 49.91], [0.57, 1.99, 49.77], [4.58, 8.91, 48.57], [1.8, 6.04, 48.55], [2.01, 0.56, 48.44], [4.5, 3.44, 48.42], [0.55, 4.74, 47.16], [3.22, 1.99, 47.16], [0.55, 10.23, 47.16], [3.22, 7.48, 47.16], [1.93, 3.41, 45.9], [4.47, 0.57, 45.86], [4.63, 6.07, 45.77], [1.84, 8.9, 45.74], [3.21, 10.23, 44.48], [0.55, 7.48, 44.48], [3.22, 4.74, 44.48], [0.55, 1.99, 44.48], [4.59, 8.9, 43.21], [1.8, 6.06, 43.18], [1.96, 0.57, 43.09], [4.51, 3.41, 43.05], [0.55, 4.74, 41.79], [3.22, 1.99, 41.79], [0.55, 10.23, 41.79], [3.22, 7.48, 41.79], [1.93, 3.41, 40.53], [4.47, 0.57, 40.49], [4.63, 6.07, 40.41], [1.84, 8.9, 40.37], [3.21, 10.23, 39.11], [0.55, 7.48, 39.11], [3.22, 4.74, 39.11], [0.55, 1.99, 39.11], [4.59, 8.9, 37.84], [1.8, 6.06, 37.81], [1.96, 0.57, 37.72], [4.51, 3.41, 37.69], [0.55, 4.74, 36.42], [3.22, 1.99, 36.42], [0.55, 10.23, 36.42], [3.22, 7.48, 36.43], [1.94, 3.44, 35.19], [4.46, 0.56, 35.13], [4.64, 6.06, 35.05], [1.82, 8.87, 35.01], [3.24, 10.16, 33.74], [0.62, 7.4, 33.68], [3.19, 4.77, 33.74], [0.55, 2.03, 33.78], [4.53, 8.74, 32.53], [1.84, 6.04, 32.34], [2.01, 0.65, 32.45], [4.51, 3.46, 32.35], [0.43, 4.91, 31.09], [3.26, 1.98, 31.14], [0.45, 10.27, 31.37], [3.28, 7.41, 30.72], [4.68, 0.69, 29.99], [1.88, 9.24, 29.85]], "relaxed_positions_A": [[0.94, 5.98, 6.56], [3.6, 5.01, 6.56], [2.69, 8.1, 6.66], [0.02, 2.88, 6.66], [4.08, 9.48, 7.85], [1.41, 1.5, 7.85], [1.72, 6.98, 7.67], [4.39, 4.0, 7.67], [0.35, 7.93, 8.46], [3.02, 3.05, 8.46], [0.26, 10.81, 8.67], [2.93, 0.17, 8.67], [2.49, 5.89, 8.94], [5.16, 5.09, 8.94], [3.06, 8.44, 9.29], [0.4, 2.54, 9.29], [4.23, 1.21, 10.25], [1.56, 9.77, 10.24], [4.27, 6.88, 10.2], [1.6, 4.1, 10.2], [2.84, 2.59, 11.35], [0.17, 8.39, 11.35], [3.38, 5.15, 11.47], [0.71, 5.83, 11.47], [0.27, 0.19, 11.63], [2.94, 10.79, 11.63], [0.08, 3.07, 11.87], [2.74, 7.91, 11.87], [4.01, 3.94, 12.62], [1.34, 7.04, 12.62], [1.73, 1.27, 12.85], [4.4, 9.71, 12.85], [2.78, 3.24, 13.78], [0.12, 7.74, 13.78], [4.83, 4.93, 13.88], [2.16, 6.05, 13.88], [3.52, 0.56, 14.33], [0.85, 10.42, 14.33], [0.23, 2.25, 14.43], [2.89, 8.73, 14.43], [1.28, 4.22, 15.37], [3.95, 6.76, 15.37], [4.33, 1.55, 15.59], [1.67, 9.43, 15.59], [2.94, 2.42, 16.34], [0.27, 8.56, 16.34], [2.73, 5.29, 16.56], [0.07, 5.69, 16.56], [4.98, 0.34, 16.74], [2.31, 10.64, 16.74], [0.18, 2.9, 16.85], [2.85, 8.08, 16.85], [1.45, 6.67, 17.98], [4.12, 4.31, 17.98], [1.45, 1.48, 17.98], [4.12, 9.5, 17.98], [0.05, 8.08, 19.11], [2.72, 2.9, 19.11], [0.59, 10.64, 19.22], [3.26, 0.34, 19.22], [2.83, 5.69, 19.4], [0.16, 5.29, 19.4], [2.63, 8.56, 19.62], [5.3, 2.42, 19.62], [1.23, 9.43, 20.37], [3.9, 1.55, 20.37], [4.28, 6.76, 20.59], [1.61, 4.22, 20.59], [0.0, 8.73, 21.53], [2.67, 2.25, 21.53], [2.04, 10.42, 21.63], [4.71, 0.56, 21.63], [0.74, 6.05, 22.08], [3.4, 4.93, 22.08], [2.78, 7.74, 22.17], [0.11, 3.24, 22.17], [3.83, 9.71, 23.11], [1.17, 1.27, 23.11], [1.55, 7.04, 23.33], [4.22, 3.94, 23.33], [0.18, 7.92, 24.1], [2.84, 3.06, 24.09], [5.29, 10.79, 24.27], [2.62, 0.19, 24.29], [2.17, 5.83, 24.51], [4.83, 5.15, 24.5], [2.77, 8.37, 24.58], [0.09, 2.61, 24.61], [3.99, 1.22, 25.68], [1.33, 9.77, 25.66], [3.93, 6.91, 25.78], [1.32, 4.04, 25.78], [2.57, 2.6, 26.84], [5.23, 8.38, 26.84], [3.14, 5.1, 27.1], [0.45, 5.85, 27.03], [0.05, 0.14, 27.02], [2.69, 10.85, 27.09], [5.18, 2.98, 27.47], [2.41, 7.92, 27.27], [3.76, 3.85, 28.25], [0.98, 7.14, 28.14], [1.43, 1.32, 28.2], [4.09, 9.7, 28.16], [2.61, 3.02, 29.38], [4.74, 7.58, 29.21], [4.66, 4.75, 29.48], [1.92, 6.28, 29.37], [3.96, 9.5, 53.84], [2.41, 10.95, 53.94], [0.58, 4.83, 51.68], [2.78, 1.38, 52.31], [0.59, 10.21, 52.52], [2.68, 7.36, 52.9], [2.03, 3.29, 51.34], [4.56, 0.6, 51.19], [4.45, 6.31, 51.25], [1.79, 8.85, 51.09], [3.2, 10.21, 49.93], [0.51, 7.48, 49.82], [3.27, 4.82, 49.93], [0.57, 2.0, 49.78], [4.57, 8.92, 48.58], [1.79, 6.05, 48.57], [2.0, 0.57, 48.46], [4.49, 3.45, 48.44], [0.54, 4.75, 47.18], [3.21, 2.01, 47.18], [0.55, 10.24, 47.18], [3.21, 7.49, 47.18], [1.92, 3.43, 45.91], [4.46, 0.58, 45.88], [4.63, 6.08, 45.79], [1.83, 8.91, 45.75], [3.21, 10.24, 44.49], [0.55, 7.5, 44.49], [3.21, 4.75, 44.49], [0.54, 2.0, 44.49], [4.59, 8.92, 43.23], [1.8, 6.07, 43.19], [1.96, 0.59, 43.1], [4.5, 3.42, 43.07], [0.54, 4.75, 41.81], [3.21, 2.01, 41.81], [0.55, 10.24, 41.81], [3.21, 7.49, 41.81], [1.92, 3.43, 40.54], [4.46, 0.58, 40.51], [4.63, 6.08, 40.42], [1.83, 8.91, 40.38], [3.21, 10.24, 39.12], [0.55, 7.5, 39.12], [3.21, 4.75, 39.12], [0.54, 2.0, 39.13], [4.59, 8.92, 37.86], [1.8, 6.07, 37.82], [1.96, 0.59, 37.74], [4.5, 3.42, 37.7], [0.54, 4.75, 36.44], [3.21, 2.01, 36.44], [0.55, 10.24, 36.44], [3.21, 7.49, 36.44], [1.93, 3.44, 35.2], [4.46, 0.58, 35.14], [4.62, 6.07, 35.05], [1.82, 8.89, 35.01], [3.24, 10.21, 33.74], [0.61, 7.42, 33.73], [3.16, 4.78, 33.75], [0.53, 2.05, 33.79], [4.53, 8.77, 32.54], [1.8, 6.06, 32.34], [2.0, 0.67, 32.46], [4.48, 3.47, 32.37], [0.35, 4.98, 31.1], [3.26, 2.0, 31.13], [0.46, 10.27, 31.37], [3.33, 7.39, 30.76], [4.69, 0.7, 29.98], [1.91, 9.23, 29.88]], "largest_force_eV_per_A": 0.053}, "notes_on_the_results": {"known_limit": "Our DFT code often warns that a k-mesh, which is shifted off Γ, lacks the crystal's symmetry. For 107 bulk crystals with that warning, the HSE06 gaps were within 0.1 eV of VASP's. Its effect on the slabs is untested. ", "warnings": ["Cu₂ZnSnS₄'s bare levels, and so the dipole, are those of its partly filled plane, and may be far from a real surface's. So may the line-up, where the crystals hardly bond."]}, "run_times": ["structure search with the learned potential PET-MAD and D3 (180 atoms): 347 s on 16 vCPUs (Intel Xeon).", "r²SCAN+rVV10 potentials and edges of a bulk crystal in our DFT code, 2 runs (8 to 36 atoms): 14 to 29 s each on 16 vCPUs (AMD EPYC, Intel Xeon).", "HSE06 band edges of a bulk crystal in our DFT code (36 atoms): 14 s on 60 vCPUs (AMD EPYC).", "HSE06 band edges of a bulk crystal in our DFT code (8 atoms): 19 s on 16 vCPUs (AMD EPYC).", "r²SCAN+rVV10 relaxation of a slab in our DFT code, 5 runs (72 to 180 atoms): 95 to 1,700 s each on 16 vCPUs (AMD EPYC, Intel Xeon).", "r²SCAN+rVV10 single point of a slab in our DFT code, 5 runs (72 to 180 atoms): 44 to 581 s each on 16 vCPUs (AMD EPYC, Intel Xeon)."]}